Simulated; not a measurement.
{"formula": "ReClF3", "space_group": "P-1", "property": "magnetic ground state among collinear orders", "method": {"name": "r²SCAN+rVV10", "program": "dft", "known_error": "On insulators without a U in our tests, it told rightly whether a magnet has a net moment or is an antiferromagnet in 124 of 135, missed measured ordered moments by 0.4 μB on average, and gave an order to 9 of 22 that really have none. Its competing phases and elements may have used any of our builds. Put on one zero, their energies agreed within 0.13 meV per atom in nine of ten, but about one magnetic run in fifty ended in another state."}, "notes": ["The values leave out spin–orbit coupling.", "The gap of a halide in r²SCAN+rVV10 is typically 25 to 35% too narrow, by our tests."], "caution": "Some of these results are doubtful; see the notes after them.", "structure": {"cell": {"a": 5.504, "b": 5.347, "c": 5.943, "alpha": 94.33, "beta": 103.42, "gamma": 89.03}, "sites": [["Re", "2i", 0.2031, 0.0485, 0.0707], ["Cl", "2i", 0.1767, 0.2616, 0.3961], ["F", "2i", 0.21, 0.3329, 0.9123], ["F", "2i", 0.3003, 0.7571, 0.2171], ["F", "2i", 0.3461, 0.8868, 0.8284]], "relaxed_in": "r²SCAN+rVV10", "starting_structure": "a guess, made by putting other elements into another crystal's structure, and relaxing or resizing it with learned potentials"}, "values": {"magnetic_order": "none", "kind_of_order_is_decided_in_this_method": true, "net_moment_μB_per_formula_unit": 0.0}, "ground_state": {"method": "r²SCAN+rVV10", "program": "dft", "energy_above_hull_meV_per_atom": 1}, "notes_on_the_results": {"notes": ["The crystal's relaxation moved far from the starting structure.", "No moments survive from a start with parallel spins."]}}